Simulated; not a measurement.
{"series": "Selective deposition: CCTBA [dicobalt hexacarbonyl tert-butylacetylene] on a layer of SiMe₃(NMe₂) [(dimethylamino)trimethylsilane] on each surface", "what_changes": "the surface", "about": "These values are gathered from the members' own records, and the series may have further members that aren't given here. A pair of members is compared in the methods that have both. The methods disagree on it if two put it in opposite orders, each by more than any stated margin, and it's otherwise too close to tell if one is within that margin. Signs are counted likewise. A percentage is null where the mean size is within the margin. Agreement between methods doesn't show that they're right.", "quantities": [{"quantity": "the whole precursor's adsorption energy on the full layer, in eV", "methods_and_checks": ["Plane-wave PAW DFT on slabs in the DFT code. Learned potentials proposed the structures, r²SCAN+rVV10 converged them, and any other method is a single point on those. Energies have no zero-point terms. Each member has the fastest of its searched reactions, by transition-state theory at 250 °C and 10 Pa, so the sort can change along the series. A product can fall back until its by-product leaves, or until a further step uses it up, which is assumed to take a second. An H atom that splits off an arriving molecule on a metal is assumed not to return. The layer is one packing in a small periodic cell, on an ideal slab, and a missing molecule repeats in every cell. A real layer has a range of gaps, and boundaries and dirt, and can spread aside to make room. A co-reactant can also change it, as by hydrolysing a silane's remaining ligands. So these numbers don't say whether a real film grows. No barrier in a layer has been checked against a measurement. Forty cases on layers were searched again, from another seed and with twice the effort. In r²SCAN+rVV10, 76 bound states moved by 0.06 eV on average (5% of the binding), and three were lower by 0.2 to 0.9 eV. 126 reactions' tops moved by 0.15 eV (13% of their mean distance from the gas's level): 12 were lower by 0.2 to 1.3 eV, and 14 higher by 0.2 to 1.0. So the fastest rate at 250 °C moved over a hundredfold on 17 of 75 faces. Both searches share their potentials and their rules for sites, and can miss the same path. These are calculated steps on ideal slabs, and no forecast of whether or where a film grows, even where the methods agree. A rule that we built on such steps called 22 of 50 published cases of selective deposition rightly (44%), where always saying “no selectivity” gets 25."], "members": [{"member": "bare Co(0001)", "r²SCAN+rVV10": -2.57, "rev-vdW-DF2": -2.71, "optB88-vdW": -2.72}, {"member": "bare Ru(0001)", "note": "It binds more strongly beyond a barrier to its entry.", "r²SCAN+rVV10": -0.67, "rev-vdW-DF2": -0.54, "optB88-vdW": -0.82}, {"member": "methylated amorphous SiO₂ (a model of SiOCH), with 2.8 Si–CH₃ and 1.4 OH per nm²", "r²SCAN+rVV10": -0.82, "rev-vdW-DF2": -0.64, "optB88-vdW": -1.04, "HSE06-D3(BJ)": -0.84, "ωB97M-V": -0.9}]}, {"quantity": "the energy of the fastest reaction's top on the full layer, from the reactants, in eV"}, {"quantity": "the whole precursor's adsorption energy on the layer with one molecule missing, in eV", "methods_and_checks": ["Plane-wave PAW DFT on slabs in the DFT code. Learned potentials proposed the structures, r²SCAN+rVV10 converged them, and any other method is a single point on those. Energies have no zero-point terms. Each member has the fastest of its searched reactions, by transition-state theory at 250 °C and 10 Pa, so the sort can change along the series. A product can fall back until its by-product leaves, or until a further step uses it up, which is assumed to take a second. An H atom that splits off an arriving molecule on a metal is assumed not to return. The layer is one packing in a small periodic cell, on an ideal slab, and a missing molecule repeats in every cell. A real layer has a range of gaps, and boundaries and dirt, and can spread aside to make room. A co-reactant can also change it, as by hydrolysing a silane's remaining ligands. So these numbers don't say whether a real film grows. No barrier in a layer has been checked against a measurement. Forty cases on layers were searched again, from another seed and with twice the effort. In r²SCAN+rVV10, 76 bound states moved by 0.06 eV on average (5% of the binding), and three were lower by 0.2 to 0.9 eV. 126 reactions' tops moved by 0.15 eV (13% of their mean distance from the gas's level): 12 were lower by 0.2 to 1.3 eV, and 14 higher by 0.2 to 1.0. So the fastest rate at 250 °C moved over a hundredfold on 17 of 75 faces. Both searches share their potentials and their rules for sites, and can miss the same path. These are calculated steps on ideal slabs, and no forecast of whether or where a film grows, even where the methods agree. A rule that we built on such steps called 22 of 50 published cases of selective deposition rightly (44%), where always saying “no selectivity” gets 25."], "members": [{"member": "bare Co(0001)", "r²SCAN+rVV10": -4.58, "rev-vdW-DF2": -4.6, "optB88-vdW": -4.51}, {"member": "bare Ru(0001)", "r²SCAN+rVV10": -7.68, "rev-vdW-DF2": -6.67, "optB88-vdW": -6.22}]}, {"quantity": "the energy of the fastest reaction's top on the layer with one molecule missing, from the reactants, in eV"}]}